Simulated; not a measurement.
{"reaction": "Rh(CH2CHCH2)(CO)2 + SiH4 → Rh(SiH3)(CO)2 + CH3CHCH2", "what": "Silylation in the gas: the SiH3 of SiH4 takes the place of CH2CHCH2 on Rh, and that leaves with its H.", "abbreviations": {"CH2CHCH2": "allyl"}, "about": "One reaction of two uncharged molecules in the gas. The first is a precursor for atomic layer or chemical vapour deposition, a fragment of one or the product of its earlier exchanges, and the other a co-reactant, etchant, by-product or radical that it may meet. Such reactions run where doses overlap, and are only analogues of those on a surface. The reaction was listed by rule, so the same pair may react faster in another way, and its molecules may never have been made. Each is taken as a monomer, though some, such as BH3 and many of Al's, dimerise. Formulas show which atoms are joined, and no multiple bonds.", "method": {"program": "PySCF 2.15.1, in Gaussian basis sets with density fitting. Elements beyond Kr have scalar-relativistic core potentials, and lighter ones no relativity.", "search": "The learned potential OrbMol-v2 searched each molecule's shapes, conformers and spins. It sought the path from random guesses with the bonds half made, and by drawing the free molecules together, and followed each saddle down on both sides. Isomers of one complex are taken to interconvert freely.", "structures": "The lowest few forms of each molecule and the lowest path's saddles were relaxed in ωB97X-D3(BJ), in def2-TZVP with def2-SVP on C and H. So were that path's intermediates, and the reactants' complex and the deepest one where the potential binds them by over 34 kJ/mol, in one whole spin. That functional also gave the harmonic vibrations (by finite differences), the dipoles, the Mayer bond orders and the Hirshfeld charges, whose free atoms are spherical, spin-restricted Hartree–Fock ones.", "energies": "Single points on those structures in def2-TZVPD, with no counterpoise correction. ωB97M-V is the main method, and each molecule has the spin that is lowest in it. Open shells are unrestricted, and so is a singlet saddle, pair's complex or molecule with a partly filled d shell, where ωB97X-D3(BJ) finds that lower. Those states were tested for stability only in that functional, from which the others start. The d⁰ molecules of Cr, Ru and Os were tested too, unless a doubt says otherwise, but are taken as open shells only where all four functionals prefer that by 8 kJ/mol or more, since exact exchange favours it. Other singlet molecules are restricted and untested. r²SCAN has no exact exchange, and usually puts barriers too low. Spin–orbit coupling is left out, but for the levels of free O, OH and halogen atoms, which are from separate first-order PBE0 runs in our DFT code.", "CCSD(T)": "On restricted Hartree–Fock orbitals with a frozen core, in def2-TZVPP, plus MP2's change on going to def2-QZVPP. It isn't extrapolated to a complete basis. Transition metals' outer s and p shells, and the d shells of Ga to Br and In to I, are correlated in these valence bases with no counterpoise correction, which overbinds their saddles and complexes (by up to 26 kJ/mol, or 39%, in a few tests in MP2).", "thermal_terms": "Ideal gases at 1 bar, of rigid rotors with unscaled harmonic vibrations, each in one conformer. The entropy of modes under about 100 cm⁻¹ is damped by Grimme's formula. All the methods share these terms.", "rates": "Transition-state theory from the free reactants over each saddle, with Eckart's tunnelling. That is in series with their meeting, as hard spheres 5 Å across, and with the products' parting, by detailed balance with such a meeting (or for a single product, with its falling apart at kT/h). They're forward rates, in the limit of high pressure, with any complex in a steady state. An error of 10 kJ/mol changes one eightfold at 300 °C. The shared entropies' error can be tenfold too, and isn't in the spread."}, "known_errors": ["Against measurements on small molecules, ωB97M-V missed three of our five marks. Its reaction enthalpies are off by 7 kJ/mol on average (8%) in 27 cases with no transition metal, which passed, and by 20 (24%) in 14 with one, which missed. Its 16 rates of abstraction are off threefold on average, which passed. Its 12 other rates are off twentyfold, and their changes between like cases by 106%, which missed. The worst are its only two of transition metals: Ti(NMe2)4 with NH3 is ten million times too slow, for no known reason, and Fe(CO)4 with H2, which changes spin, 20,000 times too fast. Its 20 activation energies are off by 7 kJ/mol (42%), which missed. In that order CCSD(T), which lacks that Ti case, is off by 6%, 16%, elevenfold, eightfold and 21%. Four more cases have no calculated rate. Nearly all the rates are of silanes and germanes, and none is of Mo, W, Ru, Rh or Ir, nor of an exchange between centres, a silylation, an addition to an oxo or a transfer of O.", "In 47 random cases with a rate, most of them small, a separate search from other random starts gave one over ten times higher in 1 (2%), by 300,000 times, and over ten times lower in 2.", "DFT refines only the potential's lowest saddle for a stage, unless that fails. "], "molecules": {"Rh(CH2CHCH2)(CO)2": {"spin": "singlet", "reacting_bonds": ["Rh–C 2.17 Å, order 0.55; summed over that group's 3 donor atoms, 1.51"], "charges_e": ["Rh +0.16"], "dipole_D": 2.03, "symmetry_number": 1}, "SiH4": {"spin": "singlet", "reacting_bonds": ["H–Si 1.48 Å, order 0.96"], "dipole_D": 0.0, "symmetry_number": 12}, "Rh(SiH3)(CO)2": {"spin": "singlet", "reacting_bonds": ["Rh–Si 2.29 Å, order 1.06"], "charges_e": ["Rh +0.07"], "dipole_D": 2.26, "symmetry_number": 2}, "CH3CHCH2": {"spin": "singlet", "reacting_bonds": ["H–C 1.10 Å, order 0.96"], "dipole_D": 0.39, "symmetry_number": 1}}, "reaction_enthalpy_at_298_K_kJ_mol": {"ωB97M-V": 55.7, "PW6B95-D3(BJ)": 51.1, "PBE0-D3(BJ)": 54.3, "r²SCAN-D4": 66.9, "CCSD(T)": 63.5, "range": "15.8 kJ/mol, 27% of their mean size", "signs": "agree"}, "of_which_zero_point_kJ_mol": 5.7, "reaction_entropy_at_298_K_J_mol_K": 51.4, "ωB97M-V_reaction_free_energy_at_1_bar_kJ_mol": {"100 °C": 36.6, "200 °C": 31.7, "300 °C": 26.9, "400 °C": 22.1}, "paths": [{"whole_spin": "singlet", "tries": 128, "path": "The lowest found. A lower one may exist.", "stages": [{"imaginary_mode_cm-1": "110i", "enthalpy_over_the_free_reactants_at_298_K_kJ_mol": {"ωB97M-V": 23.7, "PW6B95-D3(BJ)": 29.9, "PBE0-D3(BJ)": 19.2, "r²SCAN-D4": 18.1, "CCSD(T)": 21.2, "range": "11.8 kJ/mol, 53% of their mean size", "signs": "agree"}, "of_which_zero_point_kJ_mol": 5.4, "entropy_at_298_K_J_mol_K": -141.7, "parting": ["Rh–C 2.16 Å, order 0.47; summed over that group's 3 donor atoms, 1.70", "H–Si 1.56 Å, order 0.70"], "forming": ["Rh–Si 2.73 Å, order 0.32", "H–C 2.86 Å, order 0.00"], "other_bonds_between_the_two": ["Rh–H 1.82 Å, order 0.27"], "charge_on_the_first_reactants_atoms_e": 0.06, "structure_Å": "Rh 0.00 0.00 0.00; C 1.20 -0.34 1.85; H 1.22 0.66 2.29; H 0.94 -1.16 2.52; C 1.95 -0.62 0.69; H 2.20 -1.66 0.45; C 2.12 0.39 -0.29; H 2.59 0.12 -1.24; H 2.28 1.42 0.03; C -0.46 1.65 -0.89; O -0.70 2.64 -1.40; C -1.65 -0.23 0.91; O -2.62 -0.35 1.50; Si -0.44 -2.57 -0.83; H 0.04 -3.42 -1.95; H 0.18 -3.11 0.41; H -1.91 -2.69 -0.75; H -0.02 -1.17 -1.39"}, {"saddle_between": "an intermediate that of the reacting bonds has only the old Rh–C and the new Rh–Si and the products' complex, by descents in DFT", "imaginary_mode_cm-1": "846i", "enthalpy_over_the_free_reactants_at_298_K_kJ_mol": {"ωB97M-V": 47.6, "PW6B95-D3(BJ)": 58.5, "PBE0-D3(BJ)": 39.6, "r²SCAN-D4": 35.8, "CCSD(T)": 44.8, "range": "22.7 kJ/mol, 50% of their mean size", "signs": "agree"}, "of_which_zero_point_kJ_mol": 3.2, "entropy_at_298_K_J_mol_K": -140.5, "parting": ["Rh–C 2.15 Å, order 0.50; summed over that group's 3 donor atoms, 1.50", "H–Si 2.59 Å, order 0.04"], "forming": ["Rh–Si 2.36 Å, order 0.85", "H–C 1.61 Å, order 0.35"], "other_bonds_between_the_two": ["Rh–H 1.62 Å, order 0.57"], "charge_on_the_first_reactants_atoms_e": 0.16, "structure_Å": "Rh 0.00 0.00 0.00; C 1.60 0.86 1.40; H 2.05 1.67 0.82; H 1.33 1.10 2.43; C 1.82 -0.48 1.04; H 1.67 -1.29 1.75; C 2.07 -0.79 -0.35; H 2.09 -1.85 -0.64; H 2.80 -0.18 -0.88; C -0.93 1.63 -0.44; O -1.48 2.58 -0.73; C -1.20 -0.99 1.17; O -1.94 -1.56 1.82; Si -1.07 -1.18 -1.74; H -2.50 -1.52 -1.45; H -1.08 -0.42 -3.02; H -0.39 -2.47 -2.03; H 1.08 0.16 -1.19"}], "lowest_complexes_found": [{"what": "the products' complex", "enthalpy_over_the_free_reactants_at_298_K_kJ_mol": {"ωB97M-V": -42.9, "PW6B95-D3(BJ)": -39.7, "PBE0-D3(BJ)": -50.2, "r²SCAN-D4": -45.6, "range": "10.5 kJ/mol, 24% of their mean size", "signs": "agree"}, "entropy_at_298_K_J_mol_K": -112.5, "parting": ["Rh–C 2.29 Å, order 0.47; summed over that group's 3 donor atoms, 0.93", "H–Si 4.77 Å, order 0.00"], "forming": ["Rh–Si 2.37 Å, order 0.78", "H–C 1.10 Å, order 0.96"], "other_bonds_between_the_two": ["C–Si 2.87 Å, order 0.15", "C–Si 2.82 Å, order 0.15"], "charge_on_the_first_reactants_atoms_e": 0.11}, {"what": "an intermediate that of the reacting bonds has only the old Rh–C and the new Rh–Si", "enthalpy_over_the_free_reactants_at_298_K_kJ_mol": {"ωB97M-V": -18.3, "PW6B95-D3(BJ)": -4.0, "PBE0-D3(BJ)": -18.6, "r²SCAN-D4": -22.7, "range": "18.7 kJ/mol, 118% of their mean size", "signs": "agree"}, "entropy_at_298_K_J_mol_K": -141.6, "parting": ["Rh–C 2.15 Å, order 0.62; summed over that group's 3 donor atoms, 1.52", "H–Si 2.33 Å, order 0.12"], "forming": ["Rh–Si 2.34 Å, order 0.83", "H–C 2.65 Å, order 0.00"], "other_bonds_between_the_two": ["Rh–H 1.58 Å, order 0.77"], "charge_on_the_first_reactants_atoms_e": 0.22}]}], "rates": {"°C": [100, 200, 300, 400], "log10_rate_constant_cm3_per_molecule_and_s": {"ωB97M-V": [-20.5, -18.9, -17.9, -17.1], "PW6B95-D3(BJ)": [-21.8, -20.0, -18.8, -17.9], "PBE0-D3(BJ)": [-19.3, -18.0, -17.2, -16.5], "r²SCAN-D4": [-18.8, -17.6, -16.8, -16.2], "CCSD(T)": [-20.1, -18.6, -17.6, -16.9], "range": [3.0, 2.4, 2.0, 1.7]}, "ωB97M-V_log10_chance_per_collision": [-11.1, -9.6, -8.6, -7.9], "ωB97M-V_limited_at_300_°C_by": "a saddle", "ωB97M-V_tunnelling_factor_at_the_highest_saddle": [1.0, 1.0, 1.0, 1.0]}, "run_times": ["search over shapes, conformers and spins, with the learned potential OrbMol-v2, 4 runs (5 to 13 atoms): 13 to 55 s each on 4 vCPUs (AMD EPYC, Intel Xeon).", "ωB97X-D3(BJ) relaxations and vibrations, and single points in four functionals, in PySCF, 2 runs (9 to 13 atoms): 368 to 844 s each on 8 vCPUs (AMD EPYC, Intel Xeon).", "ωB97X-D3(BJ) relaxations and vibrations, and single points in four functionals, in PySCF, 2 runs (5 to 9 atoms): 24 to 117 s each on 4 vCPUs (AMD EPYC).", "search for a reaction's path, with the learned potential OrbMol-v2, 2 runs (18 atoms): 289 to 675 s each on 16 vCPUs (AMD EPYC, Intel Xeon).", "ωB97X-D3(BJ) saddle search and vibrations, and single points in four functionals, in PySCF, 2 runs (18 atoms): 1,001 to 2,953 s each on 8 vCPUs (AMD EPYC).", "ωB97X-D3(BJ) relaxation of a complex, its vibrations, and single points in four functionals, in PySCF, 2 runs (18 atoms): 1,355 to 1,682 s each on 8 vCPUs (AMD EPYC).", "CCSD(T) in a triple-zeta basis, and MP2 in that and a quadruple-zeta one, in PySCF, 2 runs (18 atoms): 3,861 to 5,132 s each on 32 vCPUs (AMD EPYC, Intel Xeon).", "CCSD(T) in a triple-zeta basis, and MP2 in that and a quadruple-zeta one, in PySCF, 2 runs (9 to 13 atoms): 898 to 2,794 s each on 16 vCPUs (AMD EPYC, Intel Xeon).", "CCSD(T) in a triple-zeta basis, and MP2 in that and a quadruple-zeta one, in PySCF, 2 runs (5 to 9 atoms): 38 to 78 s each on 4 vCPUs (AMD EPYC, Intel Xeon)."]}